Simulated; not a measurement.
{"formula": "Zr2Ir5Sn", "space_group": "Pbam", "property": "Bader charges", "method": {"name": "r²SCAN, with Bader's analysis of the density", "program": "our DFT code", "known_error": "In our tests on over 100 crystals, our DFT code's and VASP's mean charges of an element differed by 0.01 e in the median, and by about 0.3 e at most, in perchlorates, where our DFT code's match a calculation with all the electrons."}, "notes": ["Sites are numbered by element in the order of the structure's list, and are given only where an element's atoms differ by 0.05 e or more.", "A Bader charge is not an oxidation state: in a salt it's usually smaller, and in an alloy it also counts how the atoms share the space.", "Our own script averages the atoms' charges, and gives any maximum of the density on a bond between two like atoms of a non-metal or metalloid to those atoms.", "Electrons between the atoms, as in an electride, count as an atom's unless the density has a maximum there.", "The values leave out spin–orbit coupling."], "values": {"mean_charges_e": {"Zr": 1.84, "Ir": -0.86, "Sn": 0.63}, "charges_of_unlike_sites_e": {"Ir1": -0.89, "Ir2": -0.92, "Ir3": -0.78}, "mean_basin_volumes_Å3": {"Zr": 11.4, "Ir": 18.4, "Sn": 15.3}}, "structure": {"cell": {"a": 5.651, "b": 11.225, "c": 4.102}, "sites": [["Zr", "4g", 0.2012, 0.138, 0], ["Ir", "2b", 0, 0, 0.5], ["Ir", "4g", 0.2205, 0.3799, 0], ["Ir", "4h", 0.0387, 0.7517, 0.5], ["Sn", "2d", 0, 0.5, 0.5]], "relaxed_in": "r²SCAN", "starting_structure": "a guess, made by putting other elements into another crystal's structure, and relaxing or resizing it with learned potentials"}, "ground_state": {"method": "r²SCAN", "program": "our DFT code", "energy_above_hull_meV_per_atom": 0, "magnetic_order": "none"}, "run_times": {"this_property": ["Our DFT code, r²SCAN single point with Bader charges (16 atoms, 378 k-points): 24 s on 16 vCPUs (AMD EPYC)."]}}